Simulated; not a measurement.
{"material": "amorphous Si₆₂Ta₃₈ oxide", "family": "silicate, aluminate and oxynitride glasses", "design": {"Al": 0, "Mg": 0, "Sr": 0, "La": 0, "Y": 0, "Sc": 0, "Ta": 38, "Ti": 0, "nitrogen": 0}, "nominal_atomic_percent": {"Si": 19.44, "Ta": 11.91, "O": 68.65}, "method": "One small cell of this glass, which a learned potential quenched from the melt. r²SCAN in the DFT code relaxed the atoms without spin, in a cell whose volume the potential had set, and HSE06 was run on the result. A gap lies between a cell's highest filled and lowest empty levels at Γ, so tail and defect states count. The formation energy is from the elements' crystals and O₂ and N₂ molecules, with no correction. The quench is many orders of magnitude faster than any real melt's, and the glass has no hydrogen or pores, so a deposited film may be denser or lighter. This composition may crystallise or unmix when it is really melted.", "check_against_measurements": "None of these values has been checked against measurements.", "atoms_in_the_cell": {"O": 57, "Si": 16, "Ta": 10}, "shows_crystalline_order": false, "formation_energy_ev_per_atom": -2.929, "r2scan_gap_ev": 4.069, "hse06_gap_ev": 5.235, "relaxation": {"converged": true, "steps": 9, "energy_change_ev": -0.234, "largest_force_left_ev_per_angstrom": 0.053}, "structure_from_the_learned_potential": {"cubic_cell_side_angstrom": 10.936, "positions_angstrom": {"O": [[4.753, 3.492, 3.438], [9.695, 0.407, 6.95], [8.134, 7.655, 0.057], [8.033, 4.773, 8.275], [5.537, 1.111, 2.577], [9.811, 5.363, 10.496], [6.58, 8.233, 4.454], [2.194, 8.326, 4.9], [6.603, 3.775, 5.324], [6.705, 6.938, 8.929], [1.022, 4.699, 8.881], [2.71, 7.083, 2.302], [6.998, 10.627, 10.16], [10.851, 1.013, 1.876], [3.411, 1.338, 4.087], [10.357, 7.153, 6.321], [0.414, 9.635, 7.187], [6.288, 6.406, 6.392], [0.858, 3.434, 1.722], [2.774, 3.104, 7.903], [3.579, 7.017, 10.668], [4.478, 1.636, 6.539], [6.814, 2.239, 0.469], [5.888, 8.874, 7.266], [0.3, 2.221, 8.321], [3.291, 2.28, 1.637], [10.845, 6.8, 3.771], [7.247, 3.738, 2.658], [0.515, 2.104, 5.701], [4.549, 10.802, 0.441], [4.223, 7.016, 8.079], [1.786, 10.735, 0.425], [1.838, 0.332, 8.692], [7.335, 4.772, 0.185], [8.425, 6.251, 4.763], [7.456, 1.878, 7.672], [2.954, 4.779, 0.932], [9.755, 7.11, 8.744], [5.359, 3.577, 8.004], [3.538, 9.247, 9.321], [1.982, 2.744, 10.39], [8.92, 2.725, 5.94], [2.319, 0.191, 6.112], [1.076, 6.584, 0.396], [7.46, 0.43, 5.505], [1.68, 7.421, 8.845], [8.334, 9.001, 6.286], [9.229, 3.031, 1.127], [10.055, 2.826, 3.586], [0.803, 9.524, 2.542], [7.619, 10.247, 1.583], [10.522, 4.696, 5.359], [10.184, 9.883, 0.459], [4.281, 1.387, 9.204], [4.816, 10.373, 5.252], [6.042, 5.768, 3.821], [9.05, 9.496, 9.008]], "Si": [[2.269, 3.316, 0.951], [10.464, 2.567, 2.064], [10.334, 3.097, 5.139], [3.728, 0.622, 5.502], [4.22, 2.392, 7.939], [4.256, 2.036, 2.922], [6.862, 6.681, 4.86], [8.426, 1.246, 6.512], [7.664, 3.466, 1.116], [0.451, 10.543, 1.311], [1.477, 3.14, 8.879], [10.023, 6.218, 5.071], [2.627, 6.356, 0.858], [5.767, 7.304, 7.681], [6.168, 4.153, 3.784], [3.248, 7.662, 9.199]], "Ta": [[6.272, 0.457, 0.886], [0.316, 6.254, 9.601], [8.101, 5.997, 9.904], [8.413, 9.495, 10.808], [0.746, 0.672, 7.116], [3.144, 0.001, 10.003], [9.789, 8.69, 7.411], [1.403, 7.947, 3.417], [6.543, 9.675, 5.681], [7.046, 3.653, 7.172]]}}, "structure_relaxed_by_dft": {"cubic_cell_side_angstrom": 10.936, "positions_angstrom": {"O": [[4.746, 3.554, 3.401], [9.685, 0.395, 6.93], [8.159, 7.612, 0.059], [7.988, 4.754, 8.247], [5.5, 1.155, 2.528], [9.8, 5.3, 10.446], [6.624, 8.27, 4.45], [2.232, 8.288, 4.801], [6.575, 3.79, 5.313], [6.714, 6.954, 8.913], [0.971, 4.638, 8.819], [2.718, 7.037, 2.249], [7.06, 10.615, 10.161], [0.026, 1.096, 1.9], [3.425, 1.412, 4.12], [10.39, 7.246, 6.298], [0.433, 9.658, 7.28], [6.285, 6.443, 6.369], [0.867, 3.555, 1.762], [2.763, 3.068, 7.959], [3.553, 7.039, 10.617], [4.44, 1.584, 6.595], [6.896, 2.196, 0.487], [5.838, 8.892, 7.259], [0.263, 2.156, 8.347], [3.243, 2.291, 1.659], [10.875, 6.77, 3.779], [7.256, 3.753, 2.663], [0.493, 2.125, 5.752], [4.556, 10.706, 0.413], [4.232, 6.995, 8.047], [1.744, 10.694, 0.352], [1.971, 0.428, 8.61], [7.35, 4.755, 0.186], [8.448, 6.283, 4.802], [7.444, 1.86, 7.677], [2.981, 4.776, 0.839], [9.715, 7.062, 8.724], [5.356, 3.541, 8.005], [3.517, 9.243, 9.245], [1.899, 2.733, 10.425], [8.882, 2.727, 5.934], [2.26, 0.185, 6.023], [1.055, 6.532, 0.323], [7.445, 0.417, 5.512], [1.683, 7.35, 8.787], [8.286, 9.011, 6.405], [9.264, 3.043, 1.161], [10.08, 2.888, 3.621], [0.868, 9.573, 2.561], [7.5, 10.172, 1.616], [10.499, 4.72, 5.451], [10.119, 9.947, 0.605], [4.329, 1.385, 9.285], [4.814, 10.389, 5.243], [6.072, 5.81, 3.801], [9.147, 9.462, 9.09]], "Si": [[2.248, 3.343, 0.955], [10.513, 2.633, 2.102], [10.321, 3.13, 5.192], [3.707, 0.624, 5.495], [4.206, 2.351, 7.996], [4.251, 2.081, 2.92], [6.892, 6.708, 4.856], [8.421, 1.241, 6.509], [7.693, 3.446, 1.128], [0.468, 10.583, 1.354], [1.442, 3.082, 8.896], [10.057, 6.249, 5.096], [2.615, 6.347, 0.797], [5.774, 7.31, 7.672], [6.17, 4.193, 3.773], [3.233, 7.653, 9.138]], "Ta": [[6.259, 0.422, 0.872], [0.308, 6.193, 9.538], [8.117, 5.988, 9.901], [8.416, 9.477, 10.847], [0.756, 0.664, 7.109], [3.149, 10.906, 10.007], [9.788, 8.704, 7.454], [1.41, 7.917, 3.344], [6.522, 9.673, 5.695], [7.018, 3.625, 7.164]]}}, "run_times": ["a learned potential's quench at 7 K/ps in LAMMPS, 4 melts to a run, 4 runs (402 atoms): 2,540 to 2,644 s each on 4 vCPUs (Intel Xeon).", "a learned potential's quench of 6 small cells in LAMMPS (83 atoms): 196 s on 4 vCPUs (AMD EPYC).", "r²SCAN relaxation, 6 runs (83 atoms): 50 to 68 s each on 16 vCPUs (AMD EPYC).", "r²SCAN single point, 6 runs (83 atoms): 6 to 12 s each on 16 vCPUs (AMD EPYC, Intel Xeon).", "HSE06 single point, 6 runs (83 atoms): 17 to 25 s each on 16 vCPUs (AMD EPYC, Intel Xeon)."]}